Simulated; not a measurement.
{"formula": "K2Ti2Sn2O7", "space_group": "P-3m1", "property": "effective masses", "method": {"name": "r²SCAN without spin–orbit coupling or phonons, as the bare bands' conductivity masses, averaged over each edge's carriers at 300 K", "program": "The DFT code and BoltzTraP2 26.3.1", "known_error": "In our tests against HSE06 with spin–orbit coupling, r²SCAN's mean masses were 8% off for the electrons of 12 semiconductors and 13% off for the holes of nine, which were mostly too light."}, "notes": ["A carrier's mass is the harmonic mean over directions.", "The distance to the next band is the least at one k-point, among the states within 0.1 eV of the edge.", "The remaining notes are on the crystal's structure and ground state.", "The gap in r²SCAN is typically 20 to 30% too narrow, by our tests."], "structure": {"cell": {"a": 5.888, "c": 7.884}, "sites": [["K", "2d", "1/3", "2/3", 0.4079], ["Ti", "2c", 0, 0, 0.231], ["Sn", "2d", "1/3", "2/3", 0.857], ["O", "1a", 0, 0, 0], ["O", "6i", 0.1694, 0.8306, 0.6999]], "relaxed_in": "r²SCAN", "starting_structure": "a guess, made by putting other elements into another crystal's structure, and relaxing or resizing it with learned potentials"}, "values": {"electron_mass_mₑ": 1.2, "electron_masses_by_direction_mₑ": {"in the ab plane": 0.9, "along c": 3.5}, "electron_density_of_states_mass_mₑ": 2.8, "effective_density_of_conduction_states_at_300_K_per_cm3": 1.2e+20, "conduction_bottom_at": "K", "distance_to_the_next_conduction_band_eV": 0.0, "hole_mass_mₑ": 0.79, "hole_masses_by_direction_mₑ": {"in the ab plane": 0.72, "along c": 1.0}, "hole_density_of_states_mass_mₑ": 0.77, "effective_density_of_valence_states_at_300_K_per_cm3": 1.7e+19, "valence_top_at": "Γ", "distance_to_the_next_valence_band_eV": 1.48}, "ground_state": {"method": "r²SCAN", "program": "dft", "energy_above_hull_meV_per_atom": 0, "magnetic_order": "none"}, "run_times": {"this_property": ["r²SCAN single point with band energies (13 atoms, 48 k-points, bands at 38 k-points): 11 s on 4 vCPUs (Intel Xeon).", "r²SCAN single point with band energies, 4 runs (13 atoms, 48 k-points): from 7 s (bands at 188 k-points) to 25 s (bands at 320 k-points) on 16 vCPUs (Intel Xeon), summing to 57 s.", "BoltzTraP2, band interpolation and Boltzmann transport (13 atoms, 4 bands, 442 irreducible k-points): 6 s on 4 vCPUs (AMD EPYC).", "Together these used 16 vCPU-minutes."]}}